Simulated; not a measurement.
{"property": "local vibrational modes of a defect", "host": "β-Si₃N₄", "formula": "Si3N4", "defect": "C on a site of Si paired with a vacancy of N", "symbol": "C_Si–v_N", "charge": "0", "space_group_of_the_host": "P6_3/m", "series": ["Local modes of C on a site of Si paired with another defect, in β-Si₃N₄", "Local modes of C_Si–v_N in β-Si₃N₄, by charge", "Local modes of C_Si–v_N(0) across hosts"], "method": "Every value is calculated by DFT, and not measured, in the plane-wave PAW program VASP 6.6.1, and is in the meta-GGA r²SCAN unless it's under another method's name. The cell has 84 sites, on the lattice of r²SCAN in our DFT code, with one mean-value k-point, a cutoff of 500 eV and the PAW files C_GW_new, N_GW_new and Si. Each run began with a rough one in PBEsol. The form and spin that it starts from were the lowest at this charge in HSE06, in a search of many sites, shapes and spins in our DFT code, on an earlier build, in which this charge is stable for some Fermi levels. That leaves out states whose carrier spreads into the host's bands. Such a search misses a lower form in about 4% of cases. r²SCAN relaxed that start, and moved the light atom (C#1) by ±0.02 Å along three axes. The other force constants began as the perfect supercell's in r²SCAN, with guessed springs for new bonds. Those that a local mode needs were then calculated, by further moves along it, until at least 95% of it lay along calculated moves. That analysis is by our own code. To compare methods, the screened hybrid HSE06 and the GGAs PBEsol and RPBE were each set to relax the defect in that cell, and to move one light atom there along its stiffest axis. All keep that one lattice. Each method's own would change its values. There is no dispersion term, spin–orbit coupling, temperature or zero-point expansion of the lattice.", "lab_check": "For modes of heavier atoms, r²SCAN passed a check against 45 measured lines in semiconductors, with none in an oxide. It found no mode for one. Its harmonic values of the rest were 2.0% off on average and 9% at worst, and its changes between defects in one host were 8% off, with the right sign in 269 of the 270 that were over 3%. HSE06 was about 2% off, and PBEsol and RPBE 3 to 4% too low. Over both H and heavier atoms, 45 isotope shifts were 4.6% off. Most of the measured lines were read in abstracts, reviews and tables, and no mode in a gap of the host's bands was among them.", "known_error": "In 95 defects in oxides, nitrides and other crystals with wide gaps, a cell of about twice this size changed local modes by 0.5% on average and 2.6% at most, but for one that relaxed otherwise. A 2×2×2 k-mesh changed those of about 120 defects by 0.2% on average and 3% at most. Harder PAW files at 950 eV changed 115 defects' modes by 0.5% on average and 7% at most. Moving every atom changed three defects' by at most 0.2%. A mode near a band's edge can count as local in one cell and not in another, and one can be missed if it's weakly localised, above all in a gap, or if it lies mostly on a displaced neighbour. Under 1,000 cm⁻¹ HSE06's values, which come from its forces, are now and then rough. ", "definitions": "A local mode here lies outside the perfect crystal's phonon bands (over 1% above their top, or in a gap and 2.5% clear of them), and has at least 30% of its kinetic energy on the light atoms and their neighbours. The defect's other atoms may have modes of their own, which are given apart, and only where they were calculated and lie over 2% above the bands. The point group is that of the atoms within about 3 Å of the defect, to 0.05 Å. Modes that it makes degenerate are given as one, at their mean, since the cell's shape and its k-points can split them, and can lower the point group too. Wavenumbers are harmonic unless they're called anharmonic, and are for each element's commonest isotope. Whether a mode shows in infrared absorption or Raman scattering isn't calculated. A light atom's force constants and own wavenumbers are with every other atom held, along its three principal axes, and aren't lines of a spectrum. Its quartiles are those of the wavenumbers among which its kinetic energy along that axis is shared once all atoms move. Inside the host's bands these are rough, since they rest mostly on the perfect crystal's force constants, and are no sharp lines. A small v is a vacancy.", "structure_in_r²SCAN": {"shape": "One C lies 0.45 Å from a 4-fold site of Si, with 3 N at 1.46 to 1.47 Å. A 3-fold site of N is empty, 2.18 Å from the C.", "point_group": "Cs", "atoms_Å": {"C#1": "0.000 0.000 0.000", "N#2": "1.426 -0.319 -0.001", "N#3": "-0.700 -0.174 1.279", "N#4": "-0.707 -0.179 -1.275"}, "largest_force_left_eV/Å": 0.01}, "electrons_in_r²SCAN": {"net_spin_μB": 1, "moments_in_the_atoms'_spheres_μB": {"C#1": 0.44, "N#2": 0.06}, "least_gap_within_one_spin_at_the_k_point_eV": 2.26, "energies_of_other_net_spins_above_it_unrelaxed_eV": {"3 μB": 4.02}}, "top_of_the_host's_phonon_bands_in_r²SCAN": "1121 cm⁻¹, from the force constants of a perfect cell of 168 sites. Those lack the long-range field of the longest longitudinal optical waves, which may lie higher, or in a gap. Without that field a gap among the optical bands can also close, and a mode in it then isn't listed.", "local_modes": "In r²SCAN none was found about C#1, whose motion is shared among the host's own modes, or only weakly localised.", "light_atoms_in_r²SCAN": [{"atom": "C#1", "neighbours_Å": {"N#2": 1.461, "N#4": 1.468, "N#3": 1.469}, "principal_axes": [{"axis": "0.19 -0.01 -0.98", "force_constant_eV/Å²": 36.1, "own_wavenumber_cm⁻¹": 904, "quartiles_cm⁻¹": [690, 980, 1100]}, {"axis": "0.98 -0.04 0.19", "force_constant_eV/Å²": 35.8, "own_wavenumber_cm⁻¹": 901, "quartiles_cm⁻¹": [690, 970, 1110]}, {"axis": "-0.04 -1.00 0.00", "force_constant_eV/Å²": 9.73, "own_wavenumber_cm⁻¹": 470, "quartiles_cm⁻¹": [400, 480, 520]}]}], "own_wavenumber_of_C#1_along_its_stiffest_axis": {"by_method_cm⁻¹": {"r²SCAN": 904, "HSE06": 942, "PBEsol": 940, "RPBE": 918, "r²SCAN on a shifted 2×2×2 k-mesh": 903}, "methods'_range_as_%_of_their_mean": 4.1}, "bonds_by_method_Å": {"mean from C#1 to N#2, N#4 and N#3": {"r²SCAN": 1.466, "HSE06": 1.459, "PBEsol": 1.451, "RPBE": 1.46, "r²SCAN on a shifted 2×2×2 k-mesh": 1.466}}, "host_crystal": {"primitive_cell_Å": ["0.0000 0.0000 -2.9061", "3.8027 -6.5865 0.0000", "-7.6055 0.0000 0.0000"], "supercell_matrices": {"84 sites": [[2, 1, 0], [2, -1, -1], [-2, 0, -1]]}}, "run_times": ["r²SCAN relaxation, force constants and local modes, in VASP, in the small cell (83 atoms): 2,147 s on 16 vCPUs (AMD EPYC).", "HSE06 relaxation and displacements, in VASP, in the small cell (83 atoms): 654 s on 32 vCPUs (Intel Xeon).", "PBEsol relaxation and displacements, in VASP, in the small cell (83 atoms): 291 s on 16 vCPUs (AMD EPYC).", "RPBE relaxation and displacements, in VASP, in the small cell (83 atoms): 460 s on 16 vCPUs (AMD EPYC).", "r²SCAN relaxation and displacements, in VASP, in the small cell, on a 2×2×2 k-mesh (83 atoms): 931 s on 16 vCPUs (AMD EPYC).", "r²SCAN single point at another spin, in VASP, in the small cell (83 atoms): 73 s on 16 vCPUs (Intel Xeon)."]}